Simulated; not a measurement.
{"formula": "Rb2Al2P2S9", "space_group": "Pmn2_1", "property": "band gap", "method": {"name": "HSE06, without phonons or spin–orbit coupling, but for the values that name the coupling", "program": "dft", "known_error": "In our tests on 150 semiconductors to which it gave 1 to 4 eV, HSE06 missed the measured gap by 0.3 eV on average, and was up to about 1 eV too narrow in ionic ones."}, "notes": ["Coordinates of k are in the reciprocal axes of the conventional cell."], "values": {"band_gap_eV": 3.69, "gap_type": "direct", "valence_top_at": "zone-boundary point k = (0, 0.5, 0)", "conduction_bottom_at": "zone-boundary point k = (0, 0.5, 0)", "least_direct_gap_eV": 3.69, "band_gap_with_spin_orbit_eV": 3.69}, "structure": {"cell": {"a": 7.064, "b": 11.868, "c": 9.6}, "sites": [["Rb", "2a", 0, 0.0974, 0], ["Rb", "2a", 0, 0.6132, 0.3447], ["Al", "4b", 0.2421, 0.2969, 0.304], ["P", "2a", 0, 0.0574, 0.4242], ["P", "2a", 0, 0.3119, 0.6205], ["S", "2a", 0, 0.1325, 0.6251], ["S", "2a", 0, 0.3463, 0.821], ["S", "2a", 0, 0.3575, 0.1794], ["S", "2a", 0, 0.6504, 0.6947], ["S", "2a", 0, 0.8956, 0.4671], ["S", "4b", 0.2421, 0.1033, 0.3186], ["S", "4b", 0.2422, 0.3705, 0.525]], "relaxed_in": "r²SCAN+rVV10", "starting_structure": "a guess, made by putting other elements into another crystal's structure, and relaxing or resizing it with learned potentials"}, "ground_state": {"method": "r²SCAN+rVV10", "program": "dft", "energy_above_hull_meV_per_atom": 0, "band_gap_eV": 2.94, "magnetic_order": "none"}, "notes_on_the_results": {"notes": ["Spin–orbit coupling doesn't change the gap in r²SCAN on this structure, and so is taken not to change HSE06's."]}, "run_times": {"this_property": ["HSE06 single point with band energies (30 atoms, 12 k-points, bands at 6 k-points): 38 s on 32 vCPUs (Intel Xeon).", "r²SCAN single point (30 atoms, 12 k-points): 23 s on 4 vCPUs (Intel Xeon).", "r²SCAN single point (30 atoms, 48 k-points): 20 s on 16 vCPUs (Intel Xeon).", "r²SCAN single point with band energies, 3 runs (30 atoms, 12 k-points): from 13 s (bands at 47 k-points) to 21 s (bands at 22 k-points) on 16 vCPUs, summing to 47 s.", "r²SCAN+SOC single point with band energies (30 atoms, 12 k-points, with a search for the band edges over many further k-points): 3.1 min on 16 vCPUs (Intel Xeon).", "Together these used 89 vCPU-minutes.", "Of these, the runs added for a study of the band edges with spin–orbit coupling (methods run: r²SCAN, r²SCAN+SOC) used 69 vCPU-minutes.", "A calculation may also rest on runs that weren't added for it."]}}